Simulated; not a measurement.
{"series": "Diffusion of N along grain boundaries of Al (fcc)", "what_changes": "the boundary", "about": "These values are gathered from the members' own records, and the series may have further members that aren't given here. A pair of members is compared in the methods that have both. The methods disagree on it if two put it in opposite orders, each by more than any stated margin, and it's otherwise too close to tell if one is within that margin. Signs are counted likewise. A percentage is null where the mean size is within the margin. Agreement between methods doesn't show that they're right.", "quantities": [{"quantity": "activation energy in the easiest direction, in eV", "methods_and_checks": ["r²SCAN forms and saddles in the DFT code, from a learned potential's search, with the other methods as single points on those structures, scaled to their own lattices. They're at 0 K, with one defect in a small periodic cell. Each activation energy counts from the lowest state in its own cell, so a boundary that binds the mover can have a higher one than the crystal and still carry more. H, B, C, N and O were made to travel only as interstitials. This sort missed its lab check, of activation energies in metals. Differences between guests in one metal were off by 0.41 eV, or 148% of their measured size. Differences between metals' self-diffusion were off by 0.50 eV, or 54% of their measured size. Most guests' measurements are of the triple product, which includes segregation, and were compared with the route's top over the guest in the perfect crystal. The median of three of our higher-energy boundaries stood for a polycrystal. Each was taken in its easiest direction, though a real polycrystal needs the harder ones too."], "members": [{"member": "Σ3 (111)[1-10] symmetric tilt boundary", "r²SCAN": 0.96, "PBEsol": 0.8, "RPBE": 0.81}, {"member": "Σ11 (113)[1-10] symmetric tilt boundary", "r²SCAN": 0.7, "PBEsol": 0.61, "RPBE": 0.66}, {"member": "Σ3 (112)[1-10] symmetric tilt boundary", "r²SCAN": 0.98, "PBEsol": 0.89, "RPBE": 0.79}, {"member": "Σ5 (310)[001] symmetric tilt boundary", "r²SCAN": 0.76, "PBEsol": 0.67, "RPBE": 0.72}, {"member": "Σ5 (210)[001] symmetric tilt boundary", "r²SCAN": 0.7, "PBEsol": 0.57, "RPBE": 0.59}], "agreement": {"margin": 0.05, "all methods": {"on_each_member's_sign": {"agree": 5, "disagree": 0}, "on_each_pair's_order": {"agree": 8, "disagree": 0, "too_close_to_tell": 2}}, "PBEsol against r²SCAN": {"on_each_member's_sign": {"agree": 5, "disagree": 0}, "on_each_pair's_order": {"agree": 8, "disagree": 0, "too_close_to_tell": 2}, "mean_difference": -0.112, "mean_absolute_difference_as_percent_of_the_mean_size": 13.7, "mean_absolute_difference_in_changes_between_members_as_percent_of_their_mean_size": 22.0}, "RPBE against r²SCAN": {"on_each_member's_sign": {"agree": 5, "disagree": 0}, "on_each_pair's_order": {"agree": 8, "disagree": 0, "too_close_to_tell": 2}, "mean_difference": -0.106, "mean_absolute_difference_as_percent_of_the_mean_size": 12.9, "mean_absolute_difference_in_changes_between_members_as_percent_of_their_mean_size": 50.0}}}, {"quantity": "segregation energy of the lowest state, in eV (negative where it's bound)", "methods_and_checks": ["r²SCAN forms and saddles in the DFT code, from a learned potential's search, with the other methods as single points on those structures, scaled to their own lattices. They're at 0 K, with one defect in a small periodic cell. Each activation energy counts from the lowest state in its own cell, so a boundary that binds the mover can have a higher one than the crystal and still carry more. H, B, C, N and O were made to travel only as interstitials. This sort missed its lab check, of activation energies in metals. Differences between guests in one metal were off by 0.41 eV, or 148% of their measured size. Differences between metals' self-diffusion were off by 0.50 eV, or 54% of their measured size. Most guests' measurements are of the triple product, which includes segregation, and were compared with the route's top over the guest in the perfect crystal. The median of three of our higher-energy boundaries stood for a polycrystal. Each was taken in its easiest direction, though a real polycrystal needs the harder ones too."], "members": [{"member": "Σ3 (111)[1-10] symmetric tilt boundary", "r²SCAN": -0.05, "PBEsol": -0.04, "RPBE": -0.03}, {"member": "Σ11 (113)[1-10] symmetric tilt boundary", "r²SCAN": -0.16, "PBEsol": -0.11, "RPBE": -0.12}, {"member": "Σ3 (112)[1-10] symmetric tilt boundary", "r²SCAN": -0.6, "PBEsol": -0.44, "RPBE": -0.34}, {"member": "Σ5 (310)[001] symmetric tilt boundary", "r²SCAN": -0.33, "PBEsol": -0.2, "RPBE": -0.19}, {"member": "Σ5 (210)[001] symmetric tilt boundary", "r²SCAN": -0.39, "PBEsol": -0.23, "RPBE": -0.23}], "agreement": {"margin": 0.05, "all methods": {"on_each_member's_sign": {"agree": 4, "disagree": 0, "too_close_to_tell": 1}, "on_each_pair's_order": {"agree": 9, "disagree": 0, "too_close_to_tell": 1}}, "PBEsol against r²SCAN": {"on_each_member's_sign": {"agree": 4, "disagree": 0, "too_close_to_tell": 1}, "on_each_pair's_order": {"agree": 9, "disagree": 0, "too_close_to_tell": 1}, "mean_difference": 0.102, "mean_absolute_difference_as_percent_of_the_mean_size": 33.3, "mean_absolute_difference_in_changes_between_members_as_percent_of_their_mean_size": 30.8}, "RPBE against r²SCAN": {"on_each_member's_sign": {"agree": 4, "disagree": 0, "too_close_to_tell": 1}, "on_each_pair's_order": {"agree": 9, "disagree": 0, "too_close_to_tell": 1}, "mean_difference": 0.124, "mean_absolute_difference_as_percent_of_the_mean_size": 40.5, "mean_absolute_difference_in_changes_between_members_as_percent_of_their_mean_size": 45.1}}}, {"quantity": "activation energy in the easiest direction less the perfect crystal's, in eV", "methods_and_checks": ["r²SCAN forms and saddles in the DFT code, from a learned potential's search, with the other methods as single points on those structures, scaled to their own lattices. They're at 0 K, with one defect in a small periodic cell. Each activation energy counts from the lowest state in its own cell, so a boundary that binds the mover can have a higher one than the crystal and still carry more. H, B, C, N and O were made to travel only as interstitials. This sort missed its lab check, of activation energies in metals. Differences between guests in one metal were off by 0.41 eV, or 148% of their measured size. Differences between metals' self-diffusion were off by 0.50 eV, or 54% of their measured size. Most guests' measurements are of the triple product, which includes segregation, and were compared with the route's top over the guest in the perfect crystal. The median of three of our higher-energy boundaries stood for a polycrystal. Each was taken in its easiest direction, though a real polycrystal needs the harder ones too."], "members": [{"member": "Σ3 (111)[1-10] symmetric tilt boundary", "r²SCAN": -0.1, "PBEsol": -0.1, "RPBE": -0.11}, {"member": "Σ11 (113)[1-10] symmetric tilt boundary", "r²SCAN": -0.36, "PBEsol": -0.29, "RPBE": -0.26}, {"member": "Σ3 (112)[1-10] symmetric tilt boundary", "r²SCAN": -0.08, "PBEsol": -0.01, "RPBE": -0.12}, {"member": "Σ5 (310)[001] symmetric tilt boundary", "r²SCAN": -0.3, "PBEsol": -0.23, "RPBE": -0.19}, {"member": "Σ5 (210)[001] symmetric tilt boundary", "r²SCAN": -0.36, "PBEsol": -0.33, "RPBE": -0.33}], "agreement": {"margin": 0.05, "all methods": {"on_each_member's_sign": {"agree": 4, "disagree": 0, "too_close_to_tell": 1}, "on_each_pair's_order": {"agree": 8, "disagree": 0, "too_close_to_tell": 2}}, "PBEsol against r²SCAN": {"on_each_member's_sign": {"agree": 4, "disagree": 0, "too_close_to_tell": 1}, "on_each_pair's_order": {"agree": 8, "disagree": 0, "too_close_to_tell": 2}, "mean_difference": 0.048, "mean_absolute_difference_as_percent_of_the_mean_size": 20.0, "mean_absolute_difference_in_changes_between_members_as_percent_of_their_mean_size": 22.0}, "RPBE against r²SCAN": {"on_each_member's_sign": {"agree": 5, "disagree": 0}, "on_each_pair's_order": {"agree": 8, "disagree": 0, "too_close_to_tell": 2}, "mean_difference": 0.038, "mean_absolute_difference_as_percent_of_the_mean_size": 24.2, "mean_absolute_difference_in_changes_between_members_as_percent_of_their_mean_size": 50.0}}}, {"quantity": "activation energy of that mover's dilute flux in the easiest direction less the perfect crystal's, in eV (with the segregation energy counted)", "methods_and_checks": ["r²SCAN forms and saddles in the DFT code, from a learned potential's search, with the other methods as single points on those structures, scaled to their own lattices. They're at 0 K, with one defect in a small periodic cell. Each activation energy counts from the lowest state in its own cell, so a boundary that binds the mover can have a higher one than the crystal and still carry more. H, B, C, N and O were made to travel only as interstitials. This sort missed its lab check, of activation energies in metals. Differences between guests in one metal were off by 0.41 eV, or 148% of their measured size. Differences between metals' self-diffusion were off by 0.50 eV, or 54% of their measured size. Most guests' measurements are of the triple product, which includes segregation, and were compared with the route's top over the guest in the perfect crystal. The median of three of our higher-energy boundaries stood for a polycrystal. Each was taken in its easiest direction, though a real polycrystal needs the harder ones too."], "members": [{"member": "Σ3 (111)[1-10] symmetric tilt boundary", "r²SCAN": -0.15, "PBEsol": -0.14, "RPBE": -0.14}, {"member": "Σ11 (113)[1-10] symmetric tilt boundary", "r²SCAN": -0.52, "PBEsol": -0.4, "RPBE": -0.38}, {"member": "Σ3 (112)[1-10] symmetric tilt boundary", "r²SCAN": -0.68, "PBEsol": -0.44, "RPBE": -0.46}, {"member": "Σ5 (310)[001] symmetric tilt boundary", "r²SCAN": -0.63, "PBEsol": -0.43, "RPBE": -0.39}, {"member": "Σ5 (210)[001] symmetric tilt boundary", "r²SCAN": -0.75, "PBEsol": -0.56, "RPBE": -0.56}], "agreement": {"margin": 0.05, "all methods": {"on_each_member's_sign": {"agree": 5, "disagree": 0}, "on_each_pair's_order": {"agree": 7, "disagree": 0, "too_close_to_tell": 3}}, "PBEsol against r²SCAN": {"on_each_member's_sign": {"agree": 5, "disagree": 0}, "on_each_pair's_order": {"agree": 7, "disagree": 0, "too_close_to_tell": 3}, "mean_difference": 0.152, "mean_absolute_difference_as_percent_of_the_mean_size": 27.8, "mean_absolute_difference_in_changes_between_members_as_percent_of_their_mean_size": 39.7}, "RPBE against r²SCAN": {"on_each_member's_sign": {"agree": 5, "disagree": 0}, "on_each_pair's_order": {"agree": 8, "disagree": 0, "too_close_to_tell": 2}, "mean_difference": 0.16, "mean_absolute_difference_as_percent_of_the_mean_size": 29.3, "mean_absolute_difference_in_changes_between_members_as_percent_of_their_mean_size": 39.7}}}]}